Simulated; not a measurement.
{"material": "amorphous Si₈₆Ta₁₄ oxynitride with 22% N", "family": "silicate, aluminate and oxynitride glasses", "design": {"Al": 0, "Mg": 0, "Sr": 0, "La": 0, "Y": 0, "Sc": 0, "Ta": 14, "Ti": 0, "nitrogen": 22}, "nominal_atomic_percent": {"Si": 30.02, "Ta": 4.89, "O": 50.77, "N": 14.32}, "method": "One small cell of this glass, which a learned potential quenched from the melt. r²SCAN in the DFT code relaxed the atoms without spin, in a cell whose volume the potential had set, and HSE06 was run on the result. A gap lies between a cell's highest filled and lowest empty levels at Γ, so tail and defect states count. The formation energy is from the elements' crystals and O₂ and N₂ molecules, with no correction. The quench is many orders of magnitude faster than any real melt's, and the glass has no hydrogen or pores, so a deposited film may be denser or lighter. This composition may crystallise, unmix or lose nitrogen when it is really melted.", "check_against_measurements": "None of these values has been checked against measurements.", "atoms_in_the_cell": {"N": 12, "O": 42, "Si": 25, "Ta": 4}, "shows_crystalline_order": false, "formation_energy_ev_per_atom": -2.415, "r2scan_gap_ev": 2.508, "hse06_gap_ev": 3.465, "relaxation": {"converged": true, "steps": 14, "energy_change_ev": -0.284, "largest_force_left_ev_per_angstrom": 0.054}, "structure_from_the_learned_potential": {"cubic_cell_side_angstrom": 10.564, "positions_angstrom": {"N": [[5.506, 9.303, 7.297], [8.762, 2.864, 7.173], [6.676, 3.414, 9.172], [0.084, 9.242, 8.814], [2.513, 9.346, 7.022], [2.32, 6.332, 0.374], [3.791, 7.269, 5.976], [4.265, 6.308, 8.828], [7.192, 6.068, 0.133], [10.446, 8.676, 6.381], [7.88, 4.564, 5.762], [3.919, 0.871, 5.928]], "O": [[9.816, 8.933, 3.529], [1.992, 4.635, 8.831], [6.219, 1.399, 7.371], [5.002, 3.336, 6.162], [8.49, 5.435, 2.887], [10.522, 3.571, 4.933], [3.401, 8.598, 9.698], [1.394, 7.711, 4.43], [4.633, 4.264, 0.179], [5.201, 10.312, 2.137], [2.474, 2.786, 7.072], [3.545, 8.4, 1.802], [6.516, 0.23, 5.099], [10.506, 5.097, 0.803], [9.378, 7.591, 10.441], [3.606, 6.247, 3.799], [5.414, 8.175, 3.659], [6.293, 5.261, 7.59], [2.659, 3.093, 4.601], [7.721, 8.427, 1.617], [0.493, 2.562, 8.832], [3.106, 2.384, 9.564], [8.172, 3.265, 0.845], [6.126, 6.203, 5.023], [8.373, 2.147, 4.611], [10.179, 0.737, 7.247], [1.338, 4.918, 2.994], [3.461, 9.66, 4.131], [2.195, 3.697, 1.001], [8.065, 0.131, 2.971], [1.24, 8.747, 0.64], [8.7, 1.552, 9.469], [1.799, 7.116, 8.19], [7.509, 7.348, 6.962], [1.223, 10.347, 4.854], [1.73, 5.369, 5.527], [6.999, 8.401, 9.437], [8.124, 9.796, 7.535], [4.159, 2.004, 1.423], [9.647, 9.936, 0.959], [6.502, 1.307, 0.442], [6.24, 1.943, 3.06]], "Si": [[5.513, 0.299, 6.4], [9.021, 3.35, 5.529], [8.829, 9.461, 2.307], [2.747, 10.224, 5.502], [1.126, 8.523, 7.618], [0.361, 8.931, 4.739], [9.689, 1.949, 8.219], [7.754, 7.7, 0.143], [2.684, 8.041, 0.512], [7.494, 2.332, 10.237], [2.606, 6.044, 9.24], [5.542, 1.262, 1.757], [10.39, 8.913, 10.467], [4.388, 9.184, 2.918], [9.712, 9.793, 7.465], [7.028, 8.666, 7.809], [1.483, 5.102, 1.359], [4.835, 7.003, 4.607], [7.084, 5.927, 6.266], [7.311, 1.123, 3.983], [1.411, 4.168, 4.461], [1.995, 3.05, 8.565], [3.573, 2.576, 5.895], [3.538, 3.07, 0.413], [2.508, 6.666, 4.974]], "Ta": [[8.653, 5.043, 1.21], [6.76, 3.245, 7.209], [5.785, 5.191, 9.572], [3.949, 8.159, 7.795]]}}, "structure_relaxed_by_dft": {"cubic_cell_side_angstrom": 10.564, "positions_angstrom": {"N": [[5.498, 9.348, 7.296], [8.686, 2.552, 6.965], [6.811, 3.477, 9.124], [0.009, 8.997, 8.893], [2.484, 9.3, 7.035], [2.403, 6.301, 0.406], [3.871, 7.275, 5.993], [4.312, 6.414, 8.867], [7.044, 6.128, 0.123], [10.439, 8.627, 6.424], [7.998, 4.641, 5.984], [3.88, 0.867, 5.931]], "O": [[9.798, 8.923, 3.575], [2.139, 4.625, 8.865], [6.135, 1.411, 7.478], [5.036, 3.281, 6.05], [8.614, 5.524, 2.697], [10.534, 3.605, 4.921], [3.285, 8.616, 9.714], [1.455, 7.73, 4.49], [4.587, 4.15, 10.557], [5.233, 10.276, 2.086], [2.491, 2.851, 7.013], [3.517, 8.402, 1.829], [6.508, 0.399, 5.123], [0.05, 5.056, 0.712], [9.266, 7.437, 0.081], [3.69, 6.267, 3.809], [5.452, 8.206, 3.656], [6.136, 5.202, 7.523], [2.66, 3.078, 4.542], [7.624, 8.463, 1.715], [0.384, 2.8, 8.635], [2.922, 2.265, 9.522], [8.178, 3.376, 0.842], [6.257, 6.293, 5.032], [8.263, 2.401, 4.405], [10.337, 0.618, 7.478], [1.364, 4.951, 2.989], [3.474, 9.651, 4.148], [2.24, 3.644, 1.042], [8.076, 0.183, 3.009], [1.157, 8.568, 0.766], [8.767, 1.609, 9.484], [1.853, 7.05, 8.169], [7.435, 7.327, 7.177], [1.203, 10.339, 4.89], [1.8, 5.361, 5.509], [7.01, 8.566, 9.535], [8.129, 9.817, 7.546], [4.141, 1.889, 1.27], [9.591, 9.845, 0.98], [6.568, 1.341, 0.403], [6.16, 1.947, 2.978]], "Si": [[5.494, 0.375, 6.422], [9.014, 3.385, 5.488], [8.787, 9.467, 2.367], [2.732, 10.203, 5.501], [1.118, 8.43, 7.661], [0.363, 8.913, 4.775], [9.669, 1.929, 8.152], [7.618, 7.738, 0.242], [2.664, 8.02, 0.539], [7.568, 2.398, 10.244], [2.677, 6.052, 9.277], [5.547, 1.23, 1.666], [10.335, 8.756, 0.0], [4.4, 9.185, 2.916], [9.721, 9.707, 7.556], [7.006, 8.728, 7.897], [1.543, 5.061, 1.353], [4.917, 7.022, 4.617], [7.073, 5.945, 6.359], [7.264, 1.237, 3.935], [1.429, 4.175, 4.446], [1.959, 3.079, 8.487], [3.583, 2.581, 5.839], [3.483, 2.971, 0.306], [2.582, 6.663, 4.979]], "Ta": [[8.746, 5.172, 1.026], [6.767, 3.228, 7.186], [5.751, 5.207, 9.522], [3.959, 8.197, 7.784]]}}, "run_times": ["a learned potential's quench at 7 K/ps in LAMMPS, 4 melts to a run, 4 runs (398 to 404 atoms): 4,102 to 4,145 s each on 4 vCPUs (AMD EPYC).", "a learned potential's quench of 6 small cells in LAMMPS (83 atoms): 204 s on 4 vCPUs (AMD EPYC).", "r²SCAN relaxation, 6 runs (83 atoms): 41 to 138 s each on 16 vCPUs (Intel Xeon).", "r²SCAN single point, 6 runs (83 atoms): 7 to 20 s each on 16 vCPUs (Intel Xeon).", "HSE06 single point, 6 runs (83 atoms): 26 to 42 s each on 16 vCPUs (Intel Xeon)."]}